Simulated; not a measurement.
{"formula": "NiGaSi", "space_group": "P4/nmm", "property": "plasma frequency and Fermi velocity", "method": {"name": "r²SCAN", "program": "The DFT code and BoltzTraP2 26.3.1", "known_error": "In our tests on 28 metals, its plasma frequencies missed the measured ones by 13% in the median and were mostly too high, most of all in the magnets Fe and FeSn, at 1.7 and 2.6 times the measured."}, "notes": ["BoltzTraP2 interpolated the bands from 581 irreducible k-points. The sums over the Fermi surface are at 300 K, without spin–orbit coupling. The plasma frequency is Drude's, unscreened. All electrons are taken to have one mean free path λ, which isn't calculated. Correlations that make electrons heavier are left out."], "structure": {"origin_choice": 2, "cell": {"a": 3.866, "c": 5.54}, "sites": [["Ni", "2c", 0.25, 0.25, 0.2748], ["Ga", "2a", 0.75, 0.25, 0], ["Si", "2b", 0.75, 0.25, 0.5]], "relaxed_in": "r²SCAN", "starting_structure": "a guess, made by putting other elements into another crystal's structure, and relaxing or resizing it with learned potentials"}, "values": {"plasma_frequency_eV": 7.2, "rms_fermi_velocity_1e5_m_per_s": 9.68, "resistivity_times_mean_free_path_1e-16_ohm_m2": 9.65, "lowest_plasma_frequency_eV": 6.55, "highest_plasma_frequency_eV": 7.5, "resistivity_times_mean_free_path_along_best_axis_1e-16_ohm_m2": 8.88, "resistivity_times_mean_free_path_along_worst_axis_1e-16_ohm_m2": 11.7}, "ground_state": {"method": "r²SCAN", "program": "dft", "energy_above_hull_meV_per_atom": 0, "magnetic_order": "none"}, "notes_on_the_results": {"notes": ["The plasma frequency is 7.50 eV in the ab plane and 6.55 along c, with a root mean square of 7.20. On their own k-mesh, these sums have 0.29 states per eV and atom at the Fermi level.", "The resistivity times λ is 8.88 × 10⁻¹⁶ Ω m² in the ab plane and 11.7 along c, with a harmonic mean of 9.65."]}, "run_times": {"this_property": ["r²SCAN single point with band energies, 4 runs (6 atoms, 490 k-points): from 8 s (bands at 100 k-points) to 16 s (bands at 320 k-points) on 4 vCPUs (AMD EPYC), summing to 47 s.", "r²SCAN single point with band energies (6 atoms, 490 k-points, bands at 581 k-points): 8 s on 16 vCPUs (AMD EPYC).", "BoltzTraP2, band interpolation and Boltzmann transport, 3 runs (6 atoms, 4 bands): from 8 s (100 irreducible k-points) to 9 s (581 irreducible k-points) on 4 vCPUs (AMD EPYC), summing to 25 s.", "Together these used 6.9 vCPU-minutes."]}}